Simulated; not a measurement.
{"formula": "Cm4VO4Se4", "space_group": "C2/m", "property": "magnetic ground state among collinear orders", "method": {"name": "r²SCAN", "program": "dft", "known_error": "On compounds of Ce, Yb and the actinides in our tests, it told rightly whether a magnet has a net moment or is an antiferromagnet in 29 of 41, and gave moments to 30 of 43 that have no magnetic order."}, "notes": ["The moments are spins alone, and a site's is that within a sphere whose radius is about 0.4 of its atom's shortest bond.", "A label such as Cm1 counts that element's sites, in the structure's order.", "The values with spin–orbit coupling rest on a further run, with no atom moved and the spins started along c. All the others leave it out.", "Nearly all the compounds of Cm from which the hull is built are copies of like elements' compounds, so a missing competing phase is likelier than usual.", "With spin–orbit coupling a gap in r²SCAN is usually too narrow, so it needn't be nearer the real one than the gap without."], "caution": "Some of these results are doubtful; see the notes after them.", "structure": {"cell": {"a": 16.139, "b": 3.817, "c": 9.655, "beta": 118.33}, "sites": [["Cm", "4i", 0.2232, 0, 0.3193], ["Cm", "4i", 0.4764, 0, 0.6701], ["V", "2a", 0, 0, 0], ["O", "4i", 0.0498, 0, 0.2146], ["O", "4i", 0.3179, 0, 0.591], ["Se", "4i", 0.1161, 0, 0.6318], ["Se", "4i", 0.3833, 0, 0.9836]], "relaxed_in": "r²SCAN", "starting_structure": "a guess, made by putting other elements into another crystal's structure, with its cell estimated from like compounds, by learned potentials and a fit to DFT's volumes"}, "values": {"magnetic_order": "antiferromagnetic", "kind_of_order_is_decided_in_this_method": true, "net_moment_μB_per_formula_unit": 0.0, "site_moments_μB": {"Cm1": [6.35, -6.35], "Cm2": [6.33, -6.33], "V": [0.8, -0.8], "O1": [0.04, -0.04]}, "with_spin_orbit": {"sizes_of_spin_moments_μB": {"Cm": 6.16, "V": 0.8}}, "without_it_on_the_same_k_points": {"sizes_of_spin_moments_μB": {"Cm": 6.34, "V": 0.8}}, "list_of_orders": [{"order": "the ground state's order (spins opposed in all of the Cm1–V pairs at 3.46 Å, none of the Cm2–V pairs at 3.58 Å, all of the Cm1–Cm1 pairs at 3.71 Å, none of the Cm2–Cm2 pairs at 3.71 Å, all of the Cm1–Cm2 pairs at 5.93 Å and none at 6.13 Å)", "energy_meV_per_magnetic_atom": -11.2}, {"order": "spins opposed in all of the Cm1–V pairs at 3.46 Å, half of the Cm2–V pairs at 3.58 Å, half of the Cm1–Cm1 pairs at 3.71 Å, none of the Cm2–Cm2 pairs at 3.71 Å, half of the Cm1–Cm2 pairs at 5.93 Å and none at 6.13 Å", "energy_meV_per_magnetic_atom": -10.2}, {"order": "spins opposed in all of the Cm1–V pairs at 3.46 Å, none of the Cm2–V pairs at 3.58 Å, all of the Cm1–Cm1 pairs at 3.71 Å, all of the Cm2–Cm2 pairs at 3.71 Å, all of the Cm1–Cm2 pairs at 5.93 Å and all at 6.13 Å", "energy_meV_per_magnetic_atom": -10.1}, {"order": "parallel spins", "energy_meV_per_magnetic_atom": 0}, {"order": "Cm opposed to V (spins opposed in all of the Cm1–V pairs at 3.46 Å, all of the Cm2–V pairs at 3.58 Å, none of the Cm1–Cm1 pairs at 3.71 Å, none of the Cm2–Cm2 pairs at 3.71 Å, none of the Cm1–Cm2 pairs at 5.93 Å and none at 6.13 Å)", "energy_meV_per_magnetic_atom": 3.3}]}, "ground_state": {"method": "r²SCAN", "program": "dft", "energy_above_hull_meV_per_atom": 0}, "notes_on_the_results": {"notes": ["By their coarse meshes of k-points, the list's energies can be several meV off.", "Spins are opposed in all of the Cm1–V pairs at 3.46 Å and in none of the Cm2–V pairs at 3.57 Å. The pairs that Se bridges at over 140° are Cm–Se–Cm at 5.92 Å (143°), all opposed; and Cm–Se–Cm at 6.13 Å (166°), all parallel.", "This is the lowest state found from 30 collinear starts. The list's distances and energies, per Cm or V atom, are from rougher runs with fewer k-points, on the structure relaxed from parallel spins. With the two compared states relaxed and with the full k-points, this state lies 11.4 meV per Cm or V atom below parallel spins. The list leaves out further states, from −10.0 up.", "The ground state's band edges weren't searched for again with spin–orbit coupling, so its gap with that may be too wide.", "Without a U, the gap in r²SCAN of a compound with moments on an open d shell can be several times too narrow."]}}